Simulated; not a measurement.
{"material": "P6₃/mmc WS₂(0001) on P-4m2 Ga₂AsP(112) [zincblende (110)]", "family": "junctions of semiconductors and insulators", "design": {"substrate": "Ga2AsP", "film": "WS2", "fit": 1}, "method": "One abrupt interface between two stoichiometric slabs in vacuum, at 0 K, with the film strained to the substrate. Indices are on the axes of each space group's standard setting. Each crystal was relaxed beforehand in r²SCAN+rVV10 in VASP. The learned potential PET-MAD ranked its faces and endings, and with D3 chose the arrangement, and but for magnetic metals and some other magnets set the film's thinning and inner displacements and each slab's far face, which DFT holds as they are. r²SCAN+rVV10 in our DFT code (PAW, 480 eV, dipole correction) relaxed up to 6 Å on each side of the interface, and the same atoms of each slab alone, for up to three pairs of endings. The values are those of the pair with the highest work of separation less the cost of its two cuts, which is the potential's less what the bare slabs gain in DFT. Band edges are those of the unstrained bulk crystals in HSE06, plus any spin–orbit shift from r²SCAN in VASP, lined up by the atoms' potentials in each slab's middle, and followed to the interface along any field there.", "check_against_measurements": {"summary": "The valence offsets were compared with published measurements on 103 pairs, whatever face was measured, and the conduction offsets on 40, many of them derived from measured gaps. They were 0.91 and 0.93 eV off (root mean square). Half of the valence offsets were within 0.38 eV, but 19 missed by over 1 eV, and the worst by 3.9 eV. Sorted afterwards, those with a face that is said to be made neutral by a partly filled plane, or with a warning of a field, did no better than predicting no change, and those with a gap of over 6 eV were about 1.2 eV off. The work and the dipole are unchecked. About a fifth of the library was added after this comparison: most of its magnets, ordered alloys and semimetals, every crystal of over 24 atoms, and those with Pr, Nd or a noble gas.", "properties": {"valence offset": {"bar": "missed, with a mean error in a change of 0.92 eV, against a bar of 0.35 and 1.76 for predicting no change", "least_change_taken_as_resolved": "0.95 eV"}, "conduction offset": {"bar": "missed, with a mean error in a change of 0.70 eV, against a bar of 0.35 and 1.42 for predicting no change", "least_change_taken_as_resolved": "0.95 eV"}}}, "warnings": ["Ga₂AsP is a small ordered cell, which stands for a crystal whose mixed atoms are usually disordered. Its gap and band edges may differ from a random one's by a few tenths of an eV.", "Nothing tests how far the two crystals would react in time, or whether this interface could be grown. Other faces, endings or oxygen contents can give very different values."], "caution": "Some of these results are doubtful; see the notes after them.", "substrate": {"formula": "Ga2AsP", "space_group": "P-4m2", "lattice_lengths_A": [3.912, 3.912, 5.561], "face": "(112)", "cells_in_the_ending": 1, "outer_planes_before_relaxing": "Ga₂AsP, Ga₂AsP at 2.0 Å", "on_the_relaxed_bare_face": "each element's outermost atom lies at a depth of 0.0 Å for As, 0.1 Å for P and 0.7 Å for Ga", "hse06_gap_eV": 1.76, "r2scan_rvv10_gap_without_spin_orbit_coupling_eV": 1.45, "spin_orbit_coupling_included": true, "bare_ionisation_energy_eV": 5.39, "bare_electron_affinity_eV": 3.63}, "film": {"formula": "WS2", "space_group": "P6_3/mmc", "lattice_lengths_A": [3.167, 3.167, 12.419], "face": "(0001)", "cells_in_the_ending": 1, "outer_planes_before_relaxing": "S, W at 1.6 Å", "on_the_relaxed_bare_face": "each element's outermost atom lies at a depth of 0.0 Å for S and 1.6 Å for W", "note": "The lattice lengths are the unstrained crystal's, and the bare levels the strained film's.", "hse06_gap_eV": 1.5, "r2scan_rvv10_gap_without_spin_orbit_coupling_eV": 1.11, "spin_orbit_coupling_included": true, "bare_ionisation_energy_eV": 5.45, "bare_electron_affinity_eV": 3.94}, "fit": "10 cells of WS₂(0001) on 2 of Ga₂AsP(112), with [1-100] along [1-10], in 86.8 Å² and 216 atoms; the film is strained by +0.9% and −0.9% in the plane and +0.5% along its normal", "values": {"valence_offset_eV": -0.03, "conduction_offset_eV": -0.29, "work_of_separation_J_per_m2": 0.26, "shortest_distance_across_A": 3.41, "interface_dipole_eV": 0.03, "alignment": "between types I and II, as the two valence edges are nearly level"}, "standard_errors": {}, "definitions": {"valence_offset_eV": "The film's valence edge less the substrate's.", "conduction_offset_eV": "The film's conduction edge less the substrate's.", "work_of_separation_J_per_m2": "The energy to part the interface into two relaxed slabs, with the film still strained.", "shortest_distance_across_A": "The shortest distance between an atom of the substrate and one of the film.", "interface_dipole_eV": "How far joining raises the film's levels against the substrate's, from where a common vacuum level puts them."}, "search": ["the learned potential PET-MAD, with D3's dispersion, relaxed 32 placings, and has a work of separation of 0.29 J/m² for this one", "Ga₂AsP ends, before relaxing and in one cell of its face, in Ga₂AsP, Ga₂AsP at 2.0 Å", "WS₂ ends, before relaxing and in one cell of its face, in S, W at 1.6 Å", "Ga₂AsP's indices are on its ordered cell's axes, and its (112) is the (110) face of its parent zincblende"], "other_endings": [], "bonding": "shortest distance across 3.41 Å (S–As, the film's atom first); contacts within 1.17 times their covalent radii and 0.7 Å of both atoms' shortest: none", "structure": {"cell_A": [[5.533, 0.0, 0.0], [0.0, 15.689, 0.0], [0.0, 0.0, 60.48]], "symbols": "Ga As P Ga Ga As P Ga Ga As P Ga Ga As P Ga Ga As P Ga Ga As P Ga Ga As P Ga Ga As P Ga Ga As P Ga Ga As P Ga Ga As P Ga Ga As P Ga Ga As P Ga Ga As P Ga Ga As P Ga Ga As P Ga Ga As P Ga Ga As P Ga Ga As P Ga Ga As P Ga Ga As P Ga Ga As P Ga Ga As P Ga Ga As P Ga S W S S W S S W S S W S S W S S W S S W S S W S S W S S W S S W S S W S S W S S W S S W S S W S S W S S W S S W S S W S S W S S W S S W S S W S S W S S W S S W S S W S S W S S W S S W S S W S S W S S W S S W S S W S S W S S W S S W S S W S", "substrate_atoms": 96, "positions_from_the_learned_potential_A": [[1.82, 3.82, 7.53], [2.96, 5.83, 6.85], [2.92, 1.84, 6.97], [1.74, 7.78, 7.56], [4.16, 1.84, 8.99], [5.53, 3.85, 9.08], [5.53, 7.76, 9.12], [4.13, 5.85, 9.03], [1.41, 7.74, 11.04], [2.8, 1.89, 11.03], [2.79, 5.8, 11.03], [1.39, 3.88, 11.09], [4.15, 5.77, 12.97], [0.0, 7.76, 13.01], [5.53, 3.84, 13.01], [4.15, 1.92, 13.04], [1.38, 3.82, 14.93], [2.77, 5.81, 14.97], [2.77, 1.89, 14.97], [1.38, 7.81, 15.0], [4.15, 1.87, 16.89], [5.53, 3.86, 16.93], [0.0, 7.78, 16.93], [4.15, 5.86, 16.96], [1.38, 7.76, 18.85], [2.77, 1.91, 18.89], [2.77, 5.83, 18.89], [1.38, 3.91, 18.92], [4.15, 5.81, 20.82], [0.0, 7.8, 20.85], [5.53, 3.88, 20.85], [4.15, 1.96, 20.88], [1.38, 3.86, 22.78], [2.77, 5.85, 22.81], [2.77, 1.93, 22.81], [1.38, 0.0, 22.85], [4.15, 1.9, 24.74], [0.03, 3.88, 24.78], [0.01, 7.82, 24.78], [4.17, 5.88, 24.78], [1.35, 7.76, 26.77], [2.76, 1.92, 26.75], [2.76, 5.86, 26.7], [1.39, 3.93, 26.82], [4.48, 5.83, 28.28], [0.19, 15.6, 28.94], [0.14, 3.93, 28.83], [4.57, 1.94, 28.35], [1.82, 11.66, 7.53], [2.96, 13.68, 6.85], [2.92, 9.69, 6.97], [1.74, 15.62, 7.56], [4.16, 9.68, 8.99], [5.53, 11.7, 9.08], [5.53, 15.6, 9.12], [4.13, 13.69, 9.03], [1.41, 15.58, 11.04], [2.8, 9.74, 11.03], [2.79, 13.64, 11.03], [1.39, 11.72, 11.09], [4.15, 13.61, 12.97], [0.0, 15.61, 13.01], [5.53, 11.69, 13.01], [4.15, 9.76, 13.04], [1.38, 11.66, 14.93], [2.77, 13.66, 14.97], [2.77, 9.74, 14.97], [1.38, 15.65, 15.0], [4.15, 9.71, 16.89], [5.53, 11.71, 16.93], [0.0, 15.63, 16.93], [4.15, 13.7, 16.96], [1.38, 15.6, 18.85], [2.77, 9.76, 18.89], [2.77, 13.68, 18.89], [1.38, 11.75, 18.92], [4.15, 13.65, 20.82], [0.0, 15.65, 20.85], [5.53, 11.73, 20.85], [4.15, 9.8, 20.88], [1.38, 11.7, 22.78], [2.77, 13.7, 22.81], [2.77, 9.78, 22.81], [1.38, 7.85, 22.85], [4.15, 9.74, 24.73], [0.02, 11.73, 24.78], [0.01, 15.66, 24.78], [4.17, 13.73, 24.78], [1.35, 15.61, 26.77], [2.75, 9.76, 26.73], [2.75, 13.7, 26.69], [1.38, 11.78, 26.82], [4.47, 13.66, 28.26], [0.19, 7.78, 28.95], [0.13, 11.76, 28.84], [4.56, 9.79, 28.3], [0.62, 8.27, 53.63], [5.23, 6.7, 52.07], [0.62, 8.27, 50.51], [5.24, 6.71, 47.45], [0.63, 8.28, 45.89], [5.24, 6.71, 44.33], [0.63, 8.27, 41.21], [5.23, 6.7, 39.64], [0.63, 8.27, 38.08], [1.55, 6.7, 35.08], [2.47, 8.27, 33.51], [1.56, 6.69, 31.95], [0.62, 11.41, 53.63], [5.23, 9.84, 52.07], [0.62, 11.41, 50.51], [5.24, 9.84, 47.45], [0.63, 11.41, 45.89], [5.24, 9.85, 44.33], [0.63, 11.41, 41.21], [5.23, 9.84, 39.64], [0.63, 11.41, 38.08], [1.54, 9.84, 35.07], [2.47, 11.41, 33.51], [1.55, 9.84, 31.94], [3.39, 9.84, 53.63], [2.46, 8.27, 52.07], [3.39, 9.84, 50.51], [2.47, 8.28, 47.45], [3.4, 9.84, 45.89], [2.47, 8.28, 44.33], [3.39, 9.84, 41.21], [2.47, 8.27, 39.64], [3.39, 9.84, 38.08], [4.31, 8.27, 35.07], [5.24, 9.84, 33.51], [4.31, 8.27, 31.95], [0.62, 14.55, 53.63], [5.23, 12.98, 52.07], [0.62, 14.55, 50.51], [5.24, 12.98, 47.45], [0.63, 14.55, 45.89], [5.24, 12.98, 44.33], [0.63, 14.55, 41.21], [5.23, 12.98, 39.64], [0.63, 14.55, 38.08], [1.55, 12.97, 35.07], [2.48, 14.54, 33.52], [1.55, 12.99, 31.94], [3.39, 12.98, 53.63], [2.46, 11.41, 52.07], [3.39, 12.98, 50.51], [2.47, 11.41, 47.45], [3.4, 12.98, 45.89], [2.47, 11.41, 44.33], [3.39, 12.98, 41.21], [2.47, 11.41, 39.64], [3.39, 12.98, 38.08], [4.31, 11.41, 35.07], [5.24, 12.97, 33.51], [4.3, 11.41, 31.95], [0.62, 2.0, 53.63], [5.23, 0.43, 52.07], [0.62, 2.0, 50.51], [5.24, 0.43, 47.45], [0.63, 2.0, 45.89], [5.24, 0.43, 44.33], [0.63, 1.99, 41.21], [5.23, 0.43, 39.64], [0.63, 1.99, 38.08], [1.55, 0.42, 35.08], [2.49, 1.99, 33.53], [1.57, 0.43, 31.97], [3.39, 0.43, 53.63], [2.46, 14.55, 52.07], [3.39, 0.43, 50.51], [2.47, 14.55, 47.45], [3.4, 0.43, 45.89], [2.47, 14.55, 44.33], [3.39, 0.43, 41.21], [2.47, 14.55, 39.64], [3.39, 0.42, 38.08], [4.32, 14.54, 35.07], [5.24, 0.43, 33.51], [4.31, 14.54, 31.95], [0.62, 5.14, 53.63], [5.23, 3.57, 52.07], [0.62, 5.14, 50.51], [5.24, 3.57, 47.45], [0.63, 5.14, 45.89], [5.24, 3.57, 44.33], [0.63, 5.13, 41.21], [5.23, 3.56, 39.64], [0.63, 5.13, 38.08], [1.55, 3.56, 35.08], [2.48, 5.13, 33.52], [1.56, 3.56, 31.96], [3.39, 3.57, 53.63], [2.46, 2.0, 52.07], [3.39, 3.57, 50.51], [2.47, 2.0, 47.45], [3.4, 3.57, 45.89], [2.47, 2.0, 44.33], [3.39, 3.56, 41.21], [2.47, 1.99, 39.64], [3.39, 3.56, 38.08], [4.33, 1.99, 35.08], [5.25, 3.56, 33.51], [4.32, 1.99, 31.95], [3.39, 6.7, 53.63], [2.46, 5.14, 52.07], [3.39, 6.71, 50.51], [2.47, 5.14, 47.45], [3.4, 6.71, 45.89], [2.47, 5.14, 44.33], [3.39, 6.7, 41.21], [2.47, 5.13, 39.64], [3.39, 6.7, 38.08], [4.32, 5.13, 35.08], [5.24, 6.7, 33.51], [4.31, 5.13, 31.95]], "relaxed_positions_A": [[1.82, 3.82, 7.53], [2.96, 5.83, 6.85], [2.92, 1.84, 6.97], [1.74, 7.78, 7.56], [4.16, 1.84, 8.99], [5.53, 3.85, 9.08], [5.53, 7.76, 9.12], [4.13, 5.85, 9.03], [1.41, 7.74, 11.04], [2.8, 1.89, 11.03], [2.79, 5.8, 11.03], [1.39, 3.88, 11.09], [4.15, 5.77, 12.97], [0.0, 7.76, 13.01], [5.53, 3.84, 13.01], [4.15, 1.92, 13.04], [1.38, 3.82, 14.93], [2.77, 5.81, 14.97], [2.77, 1.89, 14.97], [1.38, 7.81, 15.0], [4.15, 1.87, 16.89], [5.53, 3.86, 16.93], [0.0, 7.78, 16.93], [4.15, 5.86, 16.96], [1.38, 7.76, 18.85], [2.77, 1.91, 18.89], [2.77, 5.83, 18.89], [1.38, 3.91, 18.92], [4.15, 5.81, 20.82], [0.0, 7.8, 20.85], [5.53, 3.88, 20.85], [4.15, 1.96, 20.88], [1.38, 3.86, 22.78], [2.77, 5.85, 22.81], [2.77, 1.93, 22.81], [1.38, 0.0, 22.85], [4.15, 1.9, 24.73], [0.03, 3.88, 24.78], [0.01, 7.82, 24.78], [4.17, 5.88, 24.78], [1.35, 7.77, 26.76], [2.76, 1.92, 26.74], [2.75, 5.87, 26.69], [1.39, 3.93, 26.82], [4.48, 5.84, 28.25], [0.19, 15.61, 28.92], [0.14, 3.94, 28.82], [4.59, 1.95, 28.3], [1.82, 11.66, 7.53], [2.96, 13.68, 6.85], [2.92, 9.69, 6.97], [1.74, 15.62, 7.56], [4.16, 9.68, 8.99], [5.53, 11.7, 9.08], [5.53, 15.6, 9.12], [4.13, 13.69, 9.03], [1.41, 15.58, 11.04], [2.8, 9.74, 11.03], [2.79, 13.64, 11.03], [1.39, 11.72, 11.09], [4.15, 13.61, 12.97], [0.0, 15.61, 13.01], [5.53, 11.69, 13.01], [4.15, 9.76, 13.04], [1.38, 11.66, 14.93], [2.77, 13.66, 14.97], [2.77, 9.74, 14.97], [1.38, 15.65, 15.0], [4.15, 9.71, 16.89], [5.53, 11.71, 16.93], [0.0, 15.63, 16.93], [4.15, 13.7, 16.96], [1.38, 15.6, 18.85], [2.77, 9.76, 18.89], [2.77, 13.68, 18.89], [1.38, 11.75, 18.92], [4.15, 13.65, 20.82], [0.0, 15.65, 20.85], [5.53, 11.73, 20.85], [4.15, 9.8, 20.88], [1.38, 11.7, 22.78], [2.77, 13.7, 22.81], [2.77, 9.78, 22.81], [1.38, 7.85, 22.85], [4.15, 9.74, 24.73], [0.02, 11.73, 24.78], [0.01, 15.67, 24.78], [4.17, 13.73, 24.78], [1.35, 15.62, 26.76], [2.75, 9.77, 26.74], [2.75, 13.71, 26.69], [1.39, 11.78, 26.82], [4.48, 13.67, 28.24], [0.2, 7.79, 28.94], [0.14, 11.78, 28.83], [4.58, 9.8, 28.29], [0.58, 8.27, 53.86], [5.19, 6.7, 52.3], [0.58, 8.27, 50.74], [5.2, 6.7, 47.69], [0.6, 8.27, 46.12], [5.2, 6.71, 44.56], [0.59, 8.27, 41.44], [5.2, 6.7, 39.88], [0.59, 8.27, 38.31], [1.55, 6.7, 35.13], [2.47, 8.27, 33.56], [1.56, 6.69, 32.0], [0.58, 11.41, 53.86], [5.19, 9.84, 52.3], [0.58, 11.41, 50.74], [5.2, 9.84, 47.69], [0.6, 11.41, 46.12], [5.2, 9.84, 44.56], [0.59, 11.41, 41.44], [5.2, 9.84, 39.88], [0.59, 11.41, 38.31], [1.54, 9.84, 35.12], [2.47, 11.41, 33.56], [1.55, 9.84, 31.99], [3.35, 9.84, 53.86], [2.42, 8.27, 52.3], [3.35, 9.84, 50.74], [2.44, 8.27, 47.69], [3.36, 9.84, 46.12], [2.44, 8.27, 44.56], [3.36, 9.84, 41.44], [2.43, 8.27, 39.88], [3.36, 9.84, 38.31], [4.31, 8.27, 35.12], [5.24, 9.84, 33.55], [4.3, 8.27, 32.0], [0.58, 14.55, 53.86], [5.19, 12.98, 52.3], [0.58, 14.55, 50.74], [5.2, 12.98, 47.69], [0.6, 14.55, 46.12], [5.2, 12.98, 44.56], [0.59, 14.54, 41.44], [5.2, 12.98, 39.88], [0.59, 14.54, 38.31], [1.54, 12.98, 35.12], [2.48, 14.55, 33.57], [1.55, 12.99, 31.99], [3.35, 12.98, 53.86], [2.42, 11.41, 52.3], [3.35, 12.98, 50.74], [2.44, 11.41, 47.69], [3.36, 12.98, 46.12], [2.44, 11.41, 44.56], [3.36, 12.98, 41.44], [2.43, 11.41, 39.88], [3.36, 12.97, 38.31], [4.31, 11.41, 35.12], [5.24, 12.98, 33.55], [4.3, 11.41, 31.99], [0.58, 2.0, 53.86], [5.19, 0.43, 52.3], [0.58, 2.0, 50.74], [5.2, 0.43, 47.69], [0.6, 2.0, 46.12], [5.2, 0.43, 44.56], [0.59, 1.99, 41.44], [5.2, 0.42, 39.88], [0.59, 1.99, 38.31], [1.55, 0.43, 35.13], [2.49, 2.0, 33.58], [1.57, 0.43, 32.01], [3.35, 0.43, 53.86], [2.42, 14.55, 52.3], [3.35, 0.43, 50.74], [2.44, 14.55, 47.69], [3.36, 0.43, 46.12], [2.44, 14.55, 44.56], [3.36, 0.42, 41.44], [2.43, 14.54, 39.88], [3.36, 0.42, 38.31], [4.32, 14.55, 35.12], [5.25, 0.43, 33.56], [4.31, 14.54, 32.0], [0.58, 5.13, 53.86], [5.19, 3.56, 52.3], [0.58, 5.13, 50.74], [5.2, 3.57, 47.69], [0.6, 5.14, 46.12], [5.2, 3.57, 44.56], [0.59, 5.13, 41.44], [5.2, 3.56, 39.88], [0.59, 5.13, 38.31], [1.55, 3.57, 35.13], [2.48, 5.13, 33.57], [1.57, 3.56, 32.01], [3.35, 3.56, 53.86], [2.42, 2.0, 52.3], [3.35, 3.57, 50.74], [2.44, 2.0, 47.69], [3.36, 3.57, 46.12], [2.44, 2.0, 44.56], [3.36, 3.56, 41.44], [2.43, 1.99, 39.88], [3.36, 3.56, 38.31], [4.33, 2.0, 35.12], [5.25, 3.57, 33.55], [4.32, 2.0, 31.99], [3.35, 6.7, 53.86], [2.42, 5.13, 52.3], [3.35, 6.7, 50.74], [2.44, 5.14, 47.69], [3.36, 6.7, 46.12], [2.44, 5.14, 44.56], [3.36, 6.7, 41.44], [2.43, 5.13, 39.88], [3.36, 6.7, 38.31], [4.33, 5.13, 35.12], [5.24, 6.7, 33.56], [4.31, 5.14, 31.99]], "largest_force_eV_per_A": 0.021}, "notes_on_the_results": {"warnings": ["The joined cell has rearranged, moving an atom of S in WS₂ by 1.9 Å, and another search could end elsewhere.", "Alone, the slab of WS₂ has rearranged, moving an atom of S by 1.8 Å, much as in the joined cell. Its bare levels are that slab's, and the work is measured against it."]}, "run_times": ["structure search with the learned potential PET-MAD and D3 (216 atoms): 247 s on 16 vCPUs (AMD EPYC).", "r²SCAN+rVV10 potentials and edges of a bulk crystal in our DFT code, 2 runs (4 to 6 atoms): 7 s each on 16 vCPUs (AMD EPYC, Intel Xeon).", "HSE06 band edges of a bulk crystal in our DFT code, 2 runs (4 to 6 atoms): 6 to 10 s each on 16 vCPUs (AMD EPYC).", "r²SCAN+rVV10 relaxation of a slab in our DFT code, 3 runs (96 to 216 atoms): 127 to 1,281 s each on 16 vCPUs (AMD EPYC, Intel Xeon).", "r²SCAN+rVV10 single point of a slab in our DFT code, 3 runs (96 to 216 atoms): 89 to 1,019 s each on 16 vCPUs (AMD EPYC, Intel Xeon)."]}